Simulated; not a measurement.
{"material": "Fm-3m PbS(100) on F-43m BP(110)", "family": "junctions of semiconductors and insulators", "design": {"substrate": "BP", "film": "PbS", "fit": 1}, "method": "One abrupt interface between two stoichiometric slabs in vacuum, at 0 K, with the film strained to the substrate. Indices are on the axes of each space group's standard setting. Each crystal was relaxed beforehand in r²SCAN+rVV10 in VASP. The learned potential PET-MAD ranked its faces and endings, and with D3 chose the arrangement, and but for magnetic metals and some other magnets set the film's thinning and inner displacements and each slab's far face, which DFT holds as they are. r²SCAN+rVV10 in our DFT code (PAW, 480 eV, dipole correction) relaxed up to 6 Å on each side of the interface, and the same atoms of each slab alone, for up to three pairs of endings. The values are those of the pair with the highest work of separation less the cost of its two cuts, which is the potential's less what the bare slabs gain in DFT. Band edges are those of the unstrained bulk crystals in HSE06, plus any spin–orbit shift, lined up by the atoms' potentials in each slab's middle, and followed to the interface along any field there. The spin–orbit shifts of PbS are HSE06's own, on that build. They're how far the whole zone's edges move, against the mean potential, when the coupling is turned on.", "check_against_measurements": {"summary": "The valence offsets were compared with published measurements on 103 pairs, whatever face was measured, and the conduction offsets on 40, many of them derived from measured gaps. They were 0.91 and 0.93 eV off (root mean square). Half of the valence offsets were within 0.38 eV, but 19 missed by over 1 eV, and the worst by 3.9 eV. Sorted afterwards, those with a face that is said to be made neutral by a partly filled plane, or with a warning of a field, did no better than predicting no change, and those with a gap of over 6 eV were about 1.2 eV off. The work and the dipole are unchecked. About a fifth of the library was added after this comparison: most of its magnets, ordered alloys and semimetals, every crystal of over 24 atoms, and those with Pr, Nd or a noble gas.", "properties": {"valence offset": {"bar": "missed, with a mean error in a change of 0.92 eV, against a bar of 0.35 and 1.76 for predicting no change", "least_change_taken_as_resolved": "0.95 eV"}, "conduction offset": {"bar": "missed, with a mean error in a change of 0.70 eV, against a bar of 0.35 and 1.42 for predicting no change", "least_change_taken_as_resolved": "0.95 eV"}}}, "known_limit": "Our DFT code often warns that a k-mesh, which is shifted off Γ, lacks the crystal's symmetry. For 107 bulk crystals with that warning, the HSE06 gaps were within 0.1 eV of VASP's. Its effect on the slabs is untested.", "warnings": ["Nothing tests how far the two crystals would react in time, or whether this interface could be grown. Other faces, endings or oxygen contents can give very different values."], "caution": "Some of these results are doubtful; see the notes after them.", "substrate": {"formula": "BP", "space_group": "F-43m", "lattice_lengths_A": [4.527, 4.527, 4.527], "face": "(110)", "cells_in_the_ending": 1, "outer_planes_before_relaxing": "BP, BP at 1.6 Å", "on_the_relaxed_bare_face": "each element's outermost atom lies at a depth of 0.0 Å for P and 0.5 Å for B", "hse06_gap_eV": 1.95, "r2scan_rvv10_gap_without_spin_orbit_coupling_eV": 1.38, "spin_orbit_coupling_included": false, "bare_ionisation_energy_eV": 6.09, "bare_electron_affinity_eV": 4.14}, "film": {"formula": "PbS", "space_group": "Fm-3m", "lattice_lengths_A": [5.944, 5.944, 5.944], "face": "(100)", "cells_in_the_ending": 1, "outer_planes_before_relaxing": "PbS, PbS at 3.0 Å", "on_the_relaxed_bare_face": "each element's outermost atom lies at a depth of 0.0 Å for Pb and 0.1 Å for S", "note": "The lattice lengths are the unstrained crystal's, and the bare levels the strained film's.", "hse06_gap_eV": 0.3, "r2scan_rvv10_gap_without_spin_orbit_coupling_eV": 0.59, "spin_orbit_coupling_included": true, "bare_ionisation_energy_eV": 4.35, "bare_electron_affinity_eV": 4.05}, "fit": "5 cells of PbS(100) on 6 of BP(110), with [031] along [001], in 86.9 Å² and 248 atoms; the film is strained by +2.2% and −3.7% in the plane and +0.4% along its normal", "values": {"valence_offset_eV": 0.7, "conduction_offset_eV": -0.95, "work_of_separation_J_per_m2": 0.59, "shortest_distance_across_A": 1.94, "interface_dipole_eV": -1.04, "alignment": "straddling (type I), with the lower conduction edge in PbS and the higher valence edge in PbS"}, "standard_errors": {}, "definitions": {"valence_offset_eV": "The film's valence edge less the substrate's.", "conduction_offset_eV": "The film's conduction edge less the substrate's.", "work_of_separation_J_per_m2": "The energy to part the interface into two relaxed slabs, with the film still strained.", "shortest_distance_across_A": "The shortest distance between an atom of the substrate and one of the film.", "interface_dipole_eV": "How far joining raises the film's levels against the substrate's, from where a common vacuum level puts them."}, "search": ["the learned potential PET-MAD, with D3's dispersion, relaxed 32 placings, and has a work of separation of 0.68 J/m² for this one", "BP ends, before relaxing and in one cell of its face, in BP, BP at 1.6 Å", "PbS ends, before relaxing and in one cell of its face, in PbS, PbS at 3.0 Å"], "other_endings": [], "bonding": "shortest distance across 1.94 Å (S–B, the film's atom first); contacts within 1.17 times their covalent radii and 0.7 Å of both atoms' shortest: S–B 2.3 per nm² at 1.94–1.95 Å, Pb–P 3.5 per nm² at 2.85–2.90 Å", "structure": {"cell_A": [[0.0, 9.054, 0.0], [-9.603, 0.0, 0.0], [0.0, 0.0, 60.48]], "symbols": "B P B P B P B P B P B P B P B P B P B P B P B P B P B P B P B P B P B P B P B P B P B P B P B P B P B P B P B P B P B P B P B P B P B P B P B P B P B P B P B P B P B P B P B P B P B P B P B P B P B P B P B P B P B P B P B P B P B P B P B P B P B P B P B P B P B P B P B P B P B P B P B P B P B P B P B P B P B P B P B P B P B P B P B P Pb S Pb S Pb S Pb S Pb S Pb S Pb S Pb S Pb S Pb S Pb S Pb S Pb S Pb S Pb S Pb S Pb S Pb S Pb S Pb S Pb S Pb S Pb S Pb S Pb S Pb S Pb S Pb S Pb S Pb S Pb S Pb S Pb S Pb S Pb S Pb S Pb S Pb S Pb S Pb S", "substrate_atoms": 168, "positions_from_the_learned_potential_A": [[-4.8, 2.03, 8.31], [-6.4, 1.09, 7.84], [-6.4, 0.0, 9.56], [-4.8, 3.43, 9.58], [-4.8, 2.26, 11.19], [-6.4, 1.13, 11.18], [-6.4, 0.0, 12.79], [-4.8, 3.4, 12.79], [-4.8, 2.26, 14.39], [-6.4, 1.13, 14.39], [-6.4, 0.0, 15.99], [-4.8, 3.4, 15.99], [-4.8, 2.26, 17.59], [-6.4, 1.13, 17.59], [-6.4, 0.0, 19.19], [-4.8, 3.4, 19.19], [-4.8, 2.26, 20.79], [-6.4, 1.13, 20.79], [-6.4, 0.0, 22.39], [-4.8, 3.4, 22.39], [-4.81, 2.26, 24.0], [-6.4, 1.13, 24.01], [-6.4, 9.05, 25.62], [-4.81, 3.4, 25.6], [-4.83, 2.26, 27.22], [-6.4, 1.12, 27.25], [-6.42, 9.04, 28.86], [-4.78, 3.46, 28.84], [-4.8, 6.56, 8.31], [-6.4, 5.61, 7.84], [-6.4, 4.53, 9.56], [-4.8, 7.95, 9.58], [-4.8, 6.79, 11.19], [-6.4, 5.66, 11.18], [-6.4, 4.53, 12.79], [-4.8, 7.92, 12.79], [-4.8, 6.79, 14.39], [-6.4, 5.66, 14.39], [-6.4, 4.53, 15.99], [-4.8, 7.92, 15.99], [-4.8, 6.79, 17.59], [-6.4, 5.66, 17.59], [-6.4, 4.53, 19.19], [-4.8, 7.92, 19.19], [-4.8, 6.79, 20.79], [-6.4, 5.66, 20.79], [-6.4, 4.53, 22.39], [-4.8, 7.92, 22.39], [-4.8, 6.79, 23.99], [-6.4, 5.66, 23.98], [-6.41, 4.53, 25.58], [-4.79, 7.92, 25.59], [-4.78, 6.79, 27.19], [-6.4, 5.73, 27.16], [-6.41, 4.35, 28.44], [-4.79, 7.91, 28.84], [-1.6, 2.03, 8.31], [-3.2, 1.09, 7.84], [-3.2, 0.0, 9.56], [-1.6, 3.43, 9.58], [-1.6, 2.26, 11.19], [-3.2, 1.13, 11.18], [-3.2, 0.0, 12.79], [-1.6, 3.4, 12.79], [-1.6, 2.26, 14.39], [-3.2, 1.13, 14.39], [-3.2, 0.0, 15.99], [-1.6, 3.4, 15.99], [-1.6, 2.26, 17.59], [-3.2, 1.13, 17.59], [-3.2, 0.0, 19.19], [-1.6, 3.4, 19.19], [-1.6, 2.26, 20.79], [-3.2, 1.13, 20.79], [-3.2, 0.0, 22.39], [-1.6, 3.4, 22.39], [-1.6, 2.27, 23.98], [-3.2, 1.14, 23.98], [-3.2, 0.01, 25.57], [-1.6, 3.4, 25.58], [-1.6, 2.26, 27.17], [-3.21, 1.19, 27.17], [-3.23, 8.85, 28.43], [-1.59, 3.36, 28.79], [-1.6, 6.56, 8.31], [-3.2, 5.61, 7.84], [-3.2, 4.53, 9.56], [-1.6, 7.95, 9.58], [-1.6, 6.79, 11.19], [-3.2, 5.66, 11.18], [-3.2, 4.53, 12.79], [-1.6, 7.92, 12.79], [-1.6, 6.79, 14.39], [-3.2, 5.66, 14.39], [-3.2, 4.53, 15.99], [-1.6, 7.92, 15.99], [-1.6, 6.79, 17.59], [-3.2, 5.66, 17.59], [-3.2, 4.53, 19.19], [-1.6, 7.92, 19.19], [-1.6, 6.79, 20.79], [-3.2, 5.66, 20.79], [-3.2, 4.53, 22.39], [-1.6, 7.92, 22.39], [-1.6, 6.79, 23.98], [-3.2, 5.66, 23.99], [-3.2, 4.52, 25.58], [-1.6, 7.92, 25.57], [-1.6, 6.78, 27.14], [-3.19, 5.65, 27.19], [-3.16, 4.46, 28.68], [-1.65, 7.88, 28.83], [-8.0, 2.03, 8.31], [-9.6, 1.09, 7.84], [-9.6, 0.0, 9.56], [-8.0, 3.43, 9.58], [-8.0, 2.26, 11.19], [-9.6, 1.13, 11.18], [0.0, 0.0, 12.79], [-8.0, 3.4, 12.79], [-8.0, 2.26, 14.39], [0.0, 1.13, 14.39], [0.0, 0.0, 15.99], [-8.0, 3.4, 15.99], [-8.0, 2.26, 17.59], [0.0, 1.13, 17.59], [0.0, 0.0, 19.19], [-8.0, 3.4, 19.19], [-8.0, 2.26, 20.79], [0.0, 1.13, 20.79], [0.0, 0.0, 22.39], [-8.0, 3.4, 22.39], [-8.0, 2.26, 23.99], [-9.6, 1.14, 23.98], [-9.6, 9.05, 25.57], [-8.0, 3.38, 25.6], [-7.99, 2.25, 27.21], [-0.01, 1.15, 27.19], [-0.03, 8.82, 28.48], [-7.99, 3.4, 28.8], [-8.0, 6.56, 8.31], [-9.6, 5.61, 7.84], [-9.6, 4.53, 9.56], [-8.0, 7.95, 9.58], [-8.0, 6.79, 11.19], [-9.6, 5.66, 11.18], [0.0, 4.53, 12.79], [-8.0, 7.92, 12.79], [-8.0, 6.79, 14.39], [0.0, 5.66, 14.39], [0.0, 4.53, 15.99], [-8.0, 7.92, 15.99], [-8.0, 6.79, 17.59], [0.0, 5.66, 17.59], [0.0, 4.53, 19.19], [-8.0, 7.92, 19.19], [-8.0, 6.79, 20.79], [0.0, 5.66, 20.79], [0.0, 4.53, 22.39], [-8.0, 7.92, 22.39], [-8.0, 6.79, 23.99], [-9.6, 5.66, 24.0], [-9.6, 4.52, 25.61], [-8.01, 7.92, 25.59], [-8.03, 6.78, 27.18], [-0.01, 5.66, 27.23], [-9.6, 4.51, 28.83], [-8.01, 7.89, 28.79], [-7.22, 1.01, 52.64], [-0.49, 1.92, 52.58], [-0.49, 1.92, 49.8], [-7.21, 1.01, 49.85], [-7.22, 1.01, 46.69], [-0.5, 1.92, 46.69], [-0.5, 1.92, 43.71], [-7.22, 1.01, 43.71], [-7.22, 1.01, 40.72], [-0.5, 1.92, 40.72], [-0.5, 1.92, 37.73], [-7.22, 1.01, 37.73], [-7.26, 1.03, 34.88], [-0.43, 1.95, 34.87], [-0.79, 2.25, 31.34], [-6.65, 0.77, 30.6], [-3.38, 2.82, 52.64], [-6.25, 3.73, 52.58], [-6.25, 3.73, 49.8], [-3.37, 2.82, 49.85], [-3.38, 2.83, 46.69], [-6.26, 3.73, 46.69], [-6.26, 3.73, 43.71], [-3.38, 2.83, 43.71], [-3.38, 2.83, 40.72], [-6.26, 3.73, 40.72], [-6.26, 3.73, 37.73], [-3.38, 2.83, 37.73], [-3.37, 2.87, 34.74], [-6.24, 3.67, 34.85], [-6.05, 3.5, 31.42], [-3.37, 2.83, 31.98], [-5.3, 6.44, 52.64], [-8.17, 7.35, 52.58], [-8.17, 7.35, 49.8], [-5.29, 6.45, 49.85], [-5.3, 6.45, 46.69], [-8.18, 7.35, 46.69], [-8.18, 7.35, 43.71], [-5.3, 6.45, 43.71], [-5.3, 6.45, 40.72], [-8.18, 7.35, 40.72], [-8.18, 7.35, 37.73], [-5.3, 6.45, 37.73], [-5.35, 6.36, 34.62], [-8.16, 7.35, 34.87], [-8.14, 7.42, 31.56], [-5.59, 6.25, 31.87], [-1.46, 8.25, 52.64], [-4.33, 0.11, 52.58], [-4.33, 0.11, 49.8], [-1.45, 8.26, 49.85], [-1.46, 8.26, 46.69], [-4.34, 0.11, 46.69], [-4.34, 0.11, 43.71], [-1.46, 8.26, 43.71], [-1.46, 8.26, 40.72], [-4.34, 0.11, 40.72], [-4.34, 0.11, 37.73], [-1.46, 8.26, 37.73], [-1.42, 8.28, 34.65], [-4.37, 0.09, 34.7], [-4.17, 0.0, 31.84], [-1.29, 8.61, 31.92], [-9.14, 4.63, 52.64], [-2.41, 5.54, 52.58], [-2.41, 5.54, 49.8], [-9.13, 4.64, 49.85], [-9.14, 4.64, 46.69], [-2.42, 5.54, 46.69], [-2.42, 5.54, 43.71], [-9.14, 4.64, 43.71], [-9.14, 4.64, 40.72], [-2.42, 5.54, 40.72], [-2.42, 5.54, 37.73], [-9.14, 4.64, 37.73], [-9.23, 4.67, 34.86], [-2.34, 5.54, 34.83], [-2.72, 5.97, 30.77], [-0.04, 5.2, 30.63]], "relaxed_positions_A": [[-4.8, 2.03, 8.31], [-6.4, 1.09, 7.84], [-6.4, 0.0, 9.56], [-4.8, 3.43, 9.58], [-4.8, 2.26, 11.19], [-6.4, 1.13, 11.18], [-6.4, 0.0, 12.79], [-4.8, 3.4, 12.79], [-4.8, 2.26, 14.39], [-6.4, 1.13, 14.39], [-6.4, 0.0, 15.99], [-4.8, 3.4, 15.99], [-4.8, 2.26, 17.59], [-6.4, 1.13, 17.59], [-6.4, 0.0, 19.19], [-4.8, 3.4, 19.19], [-4.8, 2.26, 20.79], [-6.4, 1.13, 20.79], [-6.4, 0.0, 22.39], [-4.8, 3.4, 22.39], [-4.81, 2.26, 24.0], [-6.4, 1.13, 24.01], [-6.4, 9.05, 25.63], [-4.81, 3.39, 25.61], [-4.82, 2.25, 27.21], [-6.4, 1.12, 27.26], [-6.43, 9.05, 28.88], [-4.82, 3.38, 28.9], [-4.8, 6.56, 8.31], [-6.4, 5.61, 7.84], [-6.4, 4.53, 9.56], [-4.8, 7.95, 9.58], [-4.8, 6.79, 11.19], [-6.4, 5.66, 11.18], [-6.4, 4.53, 12.79], [-4.8, 7.92, 12.79], [-4.8, 6.79, 14.39], [-6.4, 5.66, 14.39], [-6.4, 4.53, 15.99], [-4.8, 7.92, 15.99], [-4.8, 6.79, 17.59], [-6.4, 5.66, 17.59], [-6.4, 4.53, 19.19], [-4.8, 7.92, 19.19], [-4.8, 6.79, 20.79], [-6.4, 5.66, 20.79], [-6.4, 4.53, 22.39], [-4.8, 7.92, 22.39], [-4.8, 6.79, 23.99], [-6.4, 5.66, 23.99], [-6.41, 4.53, 25.59], [-4.8, 7.92, 25.6], [-4.79, 6.8, 27.21], [-6.41, 5.71, 27.2], [-6.42, 4.31, 28.45], [-4.79, 7.9, 28.9], [-1.6, 2.03, 8.31], [-3.2, 1.09, 7.84], [-3.2, 0.0, 9.56], [-1.6, 3.43, 9.58], [-1.6, 2.26, 11.19], [-3.2, 1.13, 11.18], [-3.2, 0.0, 12.79], [-1.6, 3.4, 12.79], [-1.6, 2.26, 14.39], [-3.2, 1.13, 14.39], [-3.2, 0.0, 15.99], [-1.6, 3.4, 15.99], [-1.6, 2.26, 17.59], [-3.2, 1.13, 17.59], [-3.2, 0.0, 19.19], [-1.6, 3.4, 19.19], [-1.6, 2.26, 20.79], [-3.2, 1.13, 20.79], [-3.2, 0.0, 22.39], [-1.6, 3.4, 22.39], [-1.6, 2.26, 23.99], [-3.2, 1.14, 23.99], [-3.2, -0.01, 25.57], [-1.6, 3.4, 25.59], [-1.6, 2.26, 27.17], [-3.21, 1.18, 27.17], [-3.23, 8.83, 28.42], [-1.58, 3.33, 28.83], [-1.6, 6.56, 8.31], [-3.2, 5.61, 7.84], [-3.2, 4.53, 9.56], [-1.6, 7.95, 9.58], [-1.6, 6.79, 11.19], [-3.2, 5.66, 11.18], [-3.2, 4.53, 12.79], [-1.6, 7.92, 12.79], [-1.6, 6.79, 14.39], [-3.2, 5.66, 14.39], [-3.2, 4.53, 15.99], [-1.6, 7.92, 15.99], [-1.6, 6.79, 17.59], [-3.2, 5.66, 17.59], [-3.2, 4.53, 19.19], [-1.6, 7.92, 19.19], [-1.6, 6.79, 20.79], [-3.2, 5.66, 20.79], [-3.2, 4.53, 22.39], [-1.6, 7.92, 22.39], [-1.6, 6.79, 23.98], [-3.2, 5.66, 23.99], [-3.21, 4.51, 25.58], [-1.6, 7.92, 25.57], [-1.59, 6.76, 27.12], [-3.2, 5.67, 27.18], [-3.2, 4.32, 28.53], [-1.63, 7.86, 28.78], [-8.0, 2.03, 8.31], [-9.6, 1.09, 7.84], [-9.6, 0.0, 9.56], [-8.0, 3.43, 9.58], [-8.0, 2.26, 11.19], [-9.6, 1.13, 11.18], [0.0, 0.0, 12.79], [-8.0, 3.4, 12.79], [-8.0, 2.26, 14.39], [0.0, 1.13, 14.39], [0.0, 0.0, 15.99], [-8.0, 3.4, 15.99], [-8.0, 2.26, 17.59], [0.0, 1.13, 17.59], [0.0, 0.0, 19.19], [-8.0, 3.4, 19.19], [-8.0, 2.26, 20.79], [0.0, 1.13, 20.79], [0.0, 0.0, 22.39], [-8.0, 3.4, 22.39], [-8.0, 2.27, 24.0], [-9.6, 1.14, 23.99], [-9.6, 9.04, 25.57], [-8.0, 3.39, 25.61], [-7.98, 2.25, 27.21], [0.0, 1.16, 27.19], [-0.01, 8.8, 28.46], [-8.01, 3.35, 28.85], [-8.0, 6.56, 8.31], [-9.6, 5.61, 7.84], [-9.6, 4.53, 9.56], [-8.0, 7.95, 9.58], [-8.0, 6.79, 11.19], [-9.6, 5.66, 11.18], [0.0, 4.53, 12.79], [-8.0, 7.92, 12.79], [-8.0, 6.79, 14.39], [0.0, 5.66, 14.39], [0.0, 4.53, 15.99], [-8.0, 7.92, 15.99], [-8.0, 6.79, 17.59], [0.0, 5.66, 17.59], [0.0, 4.53, 19.19], [-8.0, 7.92, 19.19], [-8.0, 6.79, 20.79], [0.0, 5.66, 20.79], [0.0, 4.53, 22.39], [-8.0, 7.92, 22.39], [-8.0, 6.79, 23.99], [-9.6, 5.66, 24.01], [-9.6, 4.52, 25.62], [-8.0, 7.92, 25.6], [-8.03, 6.78, 27.19], [-0.0, 5.64, 27.24], [-9.59, 4.49, 28.84], [-8.0, 7.88, 28.83], [-7.25, 1.0, 52.65], [-0.51, 1.91, 52.59], [-0.52, 1.91, 49.81], [-7.23, 1.01, 49.86], [-7.24, 1.01, 46.71], [-0.52, 1.91, 46.71], [-0.52, 1.91, 43.72], [-7.24, 1.01, 43.72], [-7.24, 1.01, 40.74], [-0.52, 1.91, 40.74], [-0.52, 1.91, 37.75], [-7.24, 1.01, 37.75], [-7.29, 1.01, 34.91], [-0.48, 1.94, 34.78], [-0.77, 2.22, 31.39], [-6.71, 0.79, 30.63], [-3.41, 2.81, 52.65], [-6.27, 3.72, 52.59], [-6.28, 3.72, 49.81], [-3.39, 2.82, 49.86], [-3.4, 2.82, 46.71], [-6.28, 3.72, 46.71], [-6.28, 3.72, 43.72], [-3.4, 2.82, 43.72], [-3.4, 2.82, 40.74], [-6.28, 3.72, 40.74], [-6.28, 3.72, 37.75], [-3.4, 2.82, 37.75], [-3.32, 2.86, 34.81], [-6.27, 3.66, 34.75], [-6.02, 3.62, 31.74], [-3.35, 2.84, 32.02], [-5.33, 6.43, 52.65], [-8.19, 7.34, 52.59], [-8.2, 7.34, 49.81], [-5.31, 6.44, 49.86], [-5.32, 6.44, 46.71], [-8.2, 7.34, 46.71], [-8.2, 7.34, 43.72], [-5.32, 6.44, 43.72], [-5.32, 6.44, 40.74], [-8.2, 7.34, 40.74], [-8.2, 7.34, 37.75], [-5.32, 6.44, 37.75], [-5.29, 6.38, 34.72], [-8.19, 7.34, 34.87], [-8.05, 7.43, 31.65], [-5.48, 6.27, 31.91], [-1.48, 8.25, 52.65], [-4.35, 0.1, 52.59], [-4.36, 0.1, 49.81], [-1.47, 8.25, 49.86], [-1.48, 8.25, 46.71], [-4.36, 0.1, 46.71], [-4.36, 0.1, 43.72], [-1.48, 8.25, 43.72], [-1.48, 8.25, 40.74], [-4.36, 0.1, 40.74], [-4.36, 0.1, 37.75], [-1.48, 8.25, 37.75], [-1.43, 8.23, 34.76], [-4.43, 0.1, 34.72], [-4.21, 0.13, 31.93], [-1.38, 8.39, 31.93], [-9.17, 4.62, 52.65], [-2.43, 5.53, 52.59], [-2.44, 5.53, 49.81], [-9.15, 4.63, 49.86], [-9.16, 4.63, 46.71], [-2.44, 5.53, 46.71], [-2.44, 5.53, 43.72], [-9.16, 4.63, 43.72], [-9.16, 4.63, 40.74], [-2.44, 5.53, 40.74], [-2.44, 5.53, 37.75], [-9.16, 4.63, 37.75], [-9.22, 4.65, 34.89], [-2.38, 5.54, 34.75], [-2.52, 6.12, 30.87], [0.03, 5.09, 30.69]], "largest_force_eV_per_A": 0.035}, "notes_on_the_results": {"warnings": ["Spin–orbit coupling may close or invert PbS's gap, so its edges may be out by a few tenths of an eV.", "The joined cell has rearranged, moving an atom of S in PbS by 1.3 Å, and another search could end elsewhere.", "The comparison with measurements had no search of the whole zone, and took every spin–orbit shift from r²SCAN, so it doesn't test how the edges of PbS are found here."]}, "run_times": ["structure search with the learned potential PET-MAD and D3 (248 atoms): 779 s on 16 vCPUs (AMD EPYC).", "r²SCAN+rVV10 potentials and edges of a bulk crystal in our DFT code, 2 runs (2 atoms): 5 to 6 s each on 16 vCPUs (AMD EPYC, Intel Xeon).", "HSE06 band edges of a bulk crystal in our DFT code, 2 runs (2 atoms): 7 to 8 s each on 16 vCPUs (AMD EPYC, Intel Xeon).", "r²SCAN+rVV10 relaxation of a slab in our DFT code, 3 runs (80 to 248 atoms): 54 to 419 s each on 16 vCPUs (AMD EPYC, Intel Xeon).", "r²SCAN+rVV10 single point of a slab in our DFT code, 3 runs (80 to 248 atoms): 54 to 621 s each on 16 vCPUs (AMD EPYC, Intel Xeon).", "HSE06 band edges of BP, at listed points and over the zone, in our DFT code (2 atoms): 7 s on 16 vCPUs (AMD EPYC).", "HSE06 band edges of PbS, at listed points and over the zone, in our DFT code (2 atoms): 9 s on 16 vCPUs (AMD EPYC).", "HSE06 band edges of PbS over the zone, without and with spin–orbit coupling, each started from r²SCAN, in our DFT code (2 atoms): 54 s on 16 vCPUs (Intel Xeon)."]}